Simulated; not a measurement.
{"series": "Thermal ALD from Ru(dmpd)2 and O3", "what_changes": "the film or its face", "about": "These values are gathered from the members' own records, and the series may have further members that aren't given here. A pair of members is compared in the methods that have both. The methods disagree on it if two put it in opposite orders, each by more than any stated margin, and it's otherwise too close to tell if one is within that margin. Signs are counted likewise. A percentage is null where the mean size is within the margin. Agreement between methods doesn't show that they're right.", "quantities": [{"quantity": "the lowest temperature at which the film grows, limited or not, in K", "methods_and_checks": ["Our own mean-field simulations of thermal ALD on one face of the film, every 25 °C from 50 to 650 °C, with rate constants from plane-wave DFT: rev-vdW-DF2's structures and vibrations, and each functional's single points. Doses are 10 Pa of the precursor for 2 s and 100 Pa of each co-reactant for 10 s. optB88-vdW is close kin to rev-vdW-DF2, and RPBE has no dispersion, which can give a molecule a false barrier to landing. The model has only the film's own surface and buries free carbon only where a quantity says so, so it can miss the decomposition that ends a real window. It assumes that by-products never return, so that an uphill cycle can run, that a dose of Si or B limits itself, and that just one layer of a compound film can react in a cycle, and mixes freely. It also assumes that H and a co-reactant's own species don't crowd the precursor's, though in DFT's layers they do. Many windows rest on that, so a note gives rev-vdW-DF2's value with shared crowding where it differs. Each cycle has its own list of steps, whose choice can change a carbon-bearing precursor's growth hundreds of times, and decide whether there is any. A full layer can jam, since a step's products need their whole size in it, which can give a false lack of growth. Growth can be very sensitive to those sizes: making one residue 7% smaller cut one cycle's a hundredfold, and giving fragments that differ only in H their own sizes, in place of one, moved some onsets by over 200 K, in several functionals alike. Growth counts as the film's where it's near its composition, the precursor doesn't go on depositing with its residues, and no one foreign solid stays favoured, with over one atom a nm² of its foreign elements on the face, through all the doses (in unlimited growth, the precursor's) of the last cycle, or of most of the last ones where they swing. One usually is after some dose, so a real film may be impure. Growth doesn't count as self-limited where a longer dose of the precursor, or of a co-reactant with Al or Zn, was found to raise the deposit steeply, to several layers. All four functionals put every checked deposition from a halide, a carbonyl or RuO4 too far uphill, by about half of its enthalpy's mean size, so a lack of growth, or etching, may be false even where they agree. This model missed our pass mark against published processes (70% of each outcome right, and temperatures within 50 K, better than guessing their median and 75% in order). So did an earlier version, whose cases guided its changes. It ran at its own doses, on flat faces, and is fitted to no case, but wasn't built blind to any. Growth counted, self-limited or not, at any temperature that the paper tried, unless one foreign solid stayed favoured. The figures are rev-vdW-DF2's. Its new cases are too few for a pass. Of 6 processes that grew the metal, it grew it in 3, but all of those are just old cases with one more dose. In 6 that grew an oxide or a nitride, it grew no metal, but nothing else either. For 7 precursors, its temperatures of decomposition were a mean 219 K from the published ones (42% of the absolute temperature; +162 K with its sign), or 120 K (23%; +40 K) if their carbon can become graphite, against 85 K for guessing their median. Many of the published ones are only upper bounds, and one is disputed. On the old cases, which are no test of the changes, it grew the metal in 19 of the 24 that did (RPBE in 4, and rev-vdW-DF2 in 2 if every adsorbate crowds every other), and wrongly in 3 of the 11 that didn't. It was off by 78 K (16%; +58 K) in 18 lowest reported temperatures of growth, against 47 K for guessing, and by 267 K (50%; +255 K) in 8 of decomposition, or 126 K (24%; +37 K) with graphite, against 86 K. Temperatures outside 50 to 650 °C count as those ends, and without graphite 9 of the 15 precursors didn't decompose below 650 °C. Most of the processes that grew the metal burn the ligands of Ru, Rh or Ir, and none confirms the model's growth from a chloride, or of a silicide or an aluminide. The model also missed our pass mark on published processes for Co, Cu, Ni, Pt, W and four nitrides, with no silicide or aluminide among them. They were listed beforehand, but the model was then changed after runs on closely related cycles, and a few weren't calculated. In rev-vdW-DF2 it grew the metal in 13 of 15 that did (7 if every adsorbate crowds every other, and 4 in RPBE), though two of those were only a Cu precursor's own decomposition. The count stayed at 13 until more of nitrogen's steps were added, which made it 14, but that came after these results had been seen, so the gain is no test. It grew the metal in just 2 of 12 more that had been set aside as poorer tests. It grew a conducting nitride in 2 of 10 that did, and only from 450 °C. Of 28 that gave an oxide, another nitride or nothing, it wrongly grew the conductor in 11 (4 with that crowding), and nothing in 14. With O₂ or O₃ as the only co-reactant, all 12 processes of Co, Cu, Ni and W really gave oxides, but it gave the metal in 7. It was off by a mean 122 K (23% of the absolute temperature; +89 K with its sign) in 11 lowest reported temperatures of growth, most of all on the nitrides, against 79 K for guessing their median. In 11 temperatures of decomposition, many only bounds and none on Cu or Ni, it was off by 264 K (51%; +264 K), or 135 K (26%; +84 K) with graphite, against 66 K. Those figures count as 650 °C the 2 that didn't grow below that, and the 7 that didn't decompose (1 with graphite)."], "members": [{"member": "Ru(0001)", "note": "None up to 923 K in RPBE. With shared crowding, none. The cycles already deposit from 498 K in rev-vdW-DF2 (solid RuO2), 523 K in r²SCAN+rVV10 (solid RuO2) and 523 K in optB88-vdW (solid RuO2), and only the favouring of that solid keeps this from counting. How much of it would form wasn't calculated. At 350 °C rev-vdW-DF2 favours solid C after Ru(dmpd)2, by 0.81 eV an atom; and RuO2 after O3, by 0.77 eV an atom. The model keeps such atoms on top, for another dose to remove, so a real film may be less pure, or that solid. The precursor's carbon has no sink in the model's main runs, so any that stays shuts the face, and limits the growth by assumption. A lack of deposition by the precursor alone, or a window's upper end, is therefore no sign that it's stable. In the other limit, if its carbon can also become graphite with no barrier, which may be too easy, the precursor alone first goes on depositing at 200 °C in rev-vdW-DF2. Only bare C atoms and chains become graphite, so any other fragments can jam the face, and delay that by over 100 K. Up to 400 °C the film is etched as RuO4 in only some functionals (350 to 400 °C in RPBE), so that may be their error.", "rev-vdW-DF2": 548.0, "r²SCAN+rVV10": 598.0, "optB88-vdW": 573.0}, {"member": "Ru(10-11)", "note": "None up to 923 K in RPBE. With shared crowding, none. The cycles already deposit from 473 K in r²SCAN+rVV10 (solid RuO2), and only the favouring of that solid keeps this from counting. How much of it would form wasn't calculated. At 300 °C rev-vdW-DF2 favours solid C after Ru(dmpd)2, by 0.62 eV an atom; and RuO2 after O3, by 0.71 eV an atom. The model keeps such atoms on top, for another dose to remove, so a real film may be less pure, or that solid. The precursor's carbon has no sink in the model's main runs, so any that stays shuts the face, and limits the growth by assumption. A lack of deposition by the precursor alone, or a window's upper end, is therefore no sign that it's stable. In the other limit, if its carbon can also become graphite with no barrier, which may be too easy, the precursor alone first goes on depositing at 125 °C in rev-vdW-DF2. Only bare C atoms and chains become graphite, so any other fragments can jam the face, and delay that by over 100 K. RuO3 leaves as fast as its vapour pressure in the model allows at 650 °C in r²SCAN+rVV10. That rate is an upper bound, and the pressure can be several powers of ten off, so any etching, onset or end of growth there is unsure. Up to 400 °C the film is etched as RuO4 in only some functionals (325 to 400 °C in RPBE), so that may be their error. Near or below the simulated amounts of O*, DFT's layers rebuild the face or react, so their saturation is unsure, and a real face may go on reacting.", "rev-vdW-DF2": 448.0, "r²SCAN+rVV10": 498.0, "optB88-vdW": 448.0}, {"member": "Ru(10-15)", "note": "With shared crowding, none. The cycles already deposit from 423 K in rev-vdW-DF2 (solid RuO2), 448 K in r²SCAN+rVV10 (solid RuO2) and 448 K in optB88-vdW (solid RuO2), and only the favouring of that solid keeps this from counting. How much of it would form wasn't calculated. At 300 °C rev-vdW-DF2 favours solid C after Ru(dmpd)2, by 0.64 eV an atom; and RuO2 after O3, by 0.68 eV an atom. The model keeps such atoms on top, for another dose to remove, so a real film may be less pure, or that solid. In the model all sites are alike, and each fragment and top has the best place that was found, so on this face every site can act as the step's edge, and the terraces have no paths of their own. As the precursor lands, a ligand already lets go of much of its hold on the metal, so its binding includes that, and its first barriers aren't those of the whole molecule. Whether a search finds such a form is partly chance, and can make similar precursors' binding differ by over 2 eV. The precursor's carbon has no sink in the model's main runs, so any that stays shuts the face, and limits the growth by assumption. A lack of deposition by the precursor alone, or a window's upper end, is therefore no sign that it's stable. In the other limit, if its carbon can also become graphite with no barrier, which may be too easy, the precursor alone first goes on depositing at 175 °C in rev-vdW-DF2. Only bare C atoms and chains become graphite, so any other fragments can jam the face, and delay that by over 100 K. RuO2 or RuO3 leaves as fast as its vapour pressure in the model allows at 550 to 650 °C in rev-vdW-DF2; 600 to 650 °C in r²SCAN+rVV10; 525 to 650 °C in optB88-vdW; 400 to 600 °C in RPBE. That rate is an upper bound, and the pressure can be several powers of ten off, so any etching, onset or end of growth there is unsure. Up to 400 °C the film is etched as RuO4 in only some functionals (275 to 400 °C in RPBE), so that may be their error. Near or below the simulated amounts of O*, DFT's layers rebuild the face or react, so their saturation is unsure, and a real face may go on reacting.", "rev-vdW-DF2": 448.0, "r²SCAN+rVV10": 473.0, "optB88-vdW": 523.0, "RPBE": 423.0}], "agreement": {"margin": 25.0, "all methods but RPBE": {"on_each_member's_sign": {"agree": 3, "disagree": 0}, "on_each_pair's_order": {"agree": 2, "disagree": 0, "too_close_to_tell": 1}}, "all methods": {"on_each_member's_sign": {"agree": 3, "disagree": 0}, "on_each_pair's_order": {"agree": 2, "disagree": 0, "too_close_to_tell": 1}}, "r²SCAN+rVV10 against rev-vdW-DF2": {"on_each_member's_sign": {"agree": 3, "disagree": 0}, "on_each_pair's_order": {"agree": 2, "disagree": 0, "too_close_to_tell": 1}, "mean_difference": 41.7, "mean_absolute_difference_as_percent_of_the_mean_size": 8.7, "mean_absolute_difference_in_changes_between_members_as_percent_of_their_mean_size": 25.0}, "optB88-vdW against rev-vdW-DF2": {"on_each_member's_sign": {"agree": 3, "disagree": 0}, "on_each_pair's_order": {"agree": 2, "disagree": 0, "too_close_to_tell": 1}, "mean_difference": 33.3, "mean_absolute_difference_as_percent_of_the_mean_size": 6.9, "mean_absolute_difference_in_changes_between_members_as_percent_of_their_mean_size": 75.0}}}, {"quantity": "the lowest temperature at which one dose of the precursor by itself leaves a C atom a nm² in broken ligands, in K", "methods_and_checks": ["Our own mean-field simulations of thermal ALD on one face of the film, every 25 °C from 50 to 650 °C, with rate constants from plane-wave DFT: rev-vdW-DF2's structures and vibrations, and each functional's single points. Doses are 10 Pa of the precursor for 2 s and 100 Pa of each co-reactant for 10 s. optB88-vdW is close kin to rev-vdW-DF2, and RPBE has no dispersion, which can give a molecule a false barrier to landing. The model has only the film's own surface and buries free carbon only where a quantity says so, so it can miss the decomposition that ends a real window. It assumes that by-products never return, so that an uphill cycle can run, that a dose of Si or B limits itself, and that just one layer of a compound film can react in a cycle, and mixes freely. It also assumes that H and a co-reactant's own species don't crowd the precursor's, though in DFT's layers they do. Many windows rest on that, so a note gives rev-vdW-DF2's value with shared crowding where it differs. Each cycle has its own list of steps, whose choice can change a carbon-bearing precursor's growth hundreds of times, and decide whether there is any. A full layer can jam, since a step's products need their whole size in it, which can give a false lack of growth. Growth can be very sensitive to those sizes: making one residue 7% smaller cut one cycle's a hundredfold, and giving fragments that differ only in H their own sizes, in place of one, moved some onsets by over 200 K, in several functionals alike. Growth counts as the film's where it's near its composition, the precursor doesn't go on depositing with its residues, and no one foreign solid stays favoured, with over one atom a nm² of its foreign elements on the face, through all the doses (in unlimited growth, the precursor's) of the last cycle, or of most of the last ones where they swing. One usually is after some dose, so a real film may be impure. Growth doesn't count as self-limited where a longer dose of the precursor, or of a co-reactant with Al or Zn, was found to raise the deposit steeply, to several layers. All four functionals put every checked deposition from a halide, a carbonyl or RuO4 too far uphill, by about half of its enthalpy's mean size, so a lack of growth, or etching, may be false even where they agree. This model missed our pass mark against published processes (70% of each outcome right, and temperatures within 50 K, better than guessing their median and 75% in order). So did an earlier version, whose cases guided its changes. It ran at its own doses, on flat faces, and is fitted to no case, but wasn't built blind to any. Growth counted, self-limited or not, at any temperature that the paper tried, unless one foreign solid stayed favoured. The figures are rev-vdW-DF2's. Its new cases are too few for a pass. Of 6 processes that grew the metal, it grew it in 3, but all of those are just old cases with one more dose. In 6 that grew an oxide or a nitride, it grew no metal, but nothing else either. For 7 precursors, its temperatures of decomposition were a mean 219 K from the published ones (42% of the absolute temperature; +162 K with its sign), or 120 K (23%; +40 K) if their carbon can become graphite, against 85 K for guessing their median. Many of the published ones are only upper bounds, and one is disputed. On the old cases, which are no test of the changes, it grew the metal in 19 of the 24 that did (RPBE in 4, and rev-vdW-DF2 in 2 if every adsorbate crowds every other), and wrongly in 3 of the 11 that didn't. It was off by 78 K (16%; +58 K) in 18 lowest reported temperatures of growth, against 47 K for guessing, and by 267 K (50%; +255 K) in 8 of decomposition, or 126 K (24%; +37 K) with graphite, against 86 K. Temperatures outside 50 to 650 °C count as those ends, and without graphite 9 of the 15 precursors didn't decompose below 650 °C. Most of the processes that grew the metal burn the ligands of Ru, Rh or Ir, and none confirms the model's growth from a chloride, or of a silicide or an aluminide. The model also missed our pass mark on published processes for Co, Cu, Ni, Pt, W and four nitrides, with no silicide or aluminide among them. They were listed beforehand, but the model was then changed after runs on closely related cycles, and a few weren't calculated. In rev-vdW-DF2 it grew the metal in 13 of 15 that did (7 if every adsorbate crowds every other, and 4 in RPBE), though two of those were only a Cu precursor's own decomposition. The count stayed at 13 until more of nitrogen's steps were added, which made it 14, but that came after these results had been seen, so the gain is no test. It grew the metal in just 2 of 12 more that had been set aside as poorer tests. It grew a conducting nitride in 2 of 10 that did, and only from 450 °C. Of 28 that gave an oxide, another nitride or nothing, it wrongly grew the conductor in 11 (4 with that crowding), and nothing in 14. With O₂ or O₃ as the only co-reactant, all 12 processes of Co, Cu, Ni and W really gave oxides, but it gave the metal in 7. It was off by a mean 122 K (23% of the absolute temperature; +89 K with its sign) in 11 lowest reported temperatures of growth, most of all on the nitrides, against 79 K for guessing their median. In 11 temperatures of decomposition, many only bounds and none on Cu or Ni, it was off by 264 K (51%; +264 K), or 135 K (26%; +84 K) with graphite, against 66 K. Those figures count as 650 °C the 2 that didn't grow below that, and the 7 that didn't decompose (1 with graphite)."], "members": [{"member": "Ru(0001)", "note": "None up to 923 K in RPBE. Perhaps lower in rev-vdW-DF2, r²SCAN+rVV10 and optB88-vdW. The precursor's carbon has no sink in the model's main runs, so any that stays shuts the face, and limits the growth by assumption. A lack of deposition by the precursor alone, or a window's upper end, is therefore no sign that it's stable. In the other limit, if its carbon can also become graphite with no barrier, which may be too easy, the precursor alone first goes on depositing at 200 °C in rev-vdW-DF2. Only bare C atoms and chains become graphite, so any other fragments can jam the face, and delay that by over 100 K.", "rev-vdW-DF2": 323.0, "r²SCAN+rVV10": 323.0, "optB88-vdW": 323.0}, {"member": "Ru(10-11)", "note": "None up to 923 K in RPBE. Perhaps lower in rev-vdW-DF2, r²SCAN+rVV10 and optB88-vdW. The precursor's carbon has no sink in the model's main runs, so any that stays shuts the face, and limits the growth by assumption. A lack of deposition by the precursor alone, or a window's upper end, is therefore no sign that it's stable. In the other limit, if its carbon can also become graphite with no barrier, which may be too easy, the precursor alone first goes on depositing at 125 °C in rev-vdW-DF2. Only bare C atoms and chains become graphite, so any other fragments can jam the face, and delay that by over 100 K.", "rev-vdW-DF2": 323.0, "r²SCAN+rVV10": 323.0, "optB88-vdW": 323.0}, {"member": "Ru(10-15)", "note": "Perhaps lower in rev-vdW-DF2, r²SCAN+rVV10, optB88-vdW and RPBE. In the model all sites are alike, and each fragment and top has the best place that was found, so on this face every site can act as the step's edge, and the terraces have no paths of their own. As the precursor lands, a ligand already lets go of much of its hold on the metal, so its binding includes that, and its first barriers aren't those of the whole molecule. Whether a search finds such a form is partly chance, and can make similar precursors' binding differ by over 2 eV. The precursor's carbon has no sink in the model's main runs, so any that stays shuts the face, and limits the growth by assumption. A lack of deposition by the precursor alone, or a window's upper end, is therefore no sign that it's stable. In the other limit, if its carbon can also become graphite with no barrier, which may be too easy, the precursor alone first goes on depositing at 175 °C in rev-vdW-DF2. Only bare C atoms and chains become graphite, so any other fragments can jam the face, and delay that by over 100 K.", "rev-vdW-DF2": 323.0, "r²SCAN+rVV10": 323.0, "optB88-vdW": 323.0, "RPBE": 323.0}], "agreement": {"margin": 25.0, "all methods but RPBE": {"on_each_member's_sign": {"agree": 3, "disagree": 0}, "on_each_pair's_order": {"agree": 0, "disagree": 0, "too_close_to_tell": 3}}, "all methods": {"on_each_member's_sign": {"agree": 3, "disagree": 0}, "on_each_pair's_order": {"agree": 0, "disagree": 0, "too_close_to_tell": 3}}, "r²SCAN+rVV10 against rev-vdW-DF2": {"on_each_member's_sign": {"agree": 3, "disagree": 0}, "on_each_pair's_order": {"agree": 0, "disagree": 0, "too_close_to_tell": 3}, "mean_difference": 0.0, "mean_absolute_difference_as_percent_of_the_mean_size": 0.0, "mean_absolute_difference_in_changes_between_members_as_percent_of_their_mean_size": null}, "optB88-vdW against rev-vdW-DF2": {"on_each_member's_sign": {"agree": 3, "disagree": 0}, "on_each_pair's_order": {"agree": 0, "disagree": 0, "too_close_to_tell": 3}, "mean_difference": 0.0, "mean_absolute_difference_as_percent_of_the_mean_size": 0.0, "mean_absolute_difference_in_changes_between_members_as_percent_of_their_mean_size": null}}}, {"quantity": "the lowest temperature at which the precursor by itself goes on depositing if its carbon can also become graphite with no barrier, in K", "methods_and_checks": ["Our own mean-field simulations of thermal ALD on one face of the film, every 25 °C from 50 to 650 °C, with rate constants from plane-wave DFT: rev-vdW-DF2's structures and vibrations, and each functional's single points. Doses are 10 Pa of the precursor for 2 s and 100 Pa of each co-reactant for 10 s. optB88-vdW is close kin to rev-vdW-DF2, and RPBE has no dispersion, which can give a molecule a false barrier to landing. The model has only the film's own surface and buries free carbon only where a quantity says so, so it can miss the decomposition that ends a real window. It assumes that by-products never return, so that an uphill cycle can run, that a dose of Si or B limits itself, and that just one layer of a compound film can react in a cycle, and mixes freely. It also assumes that H and a co-reactant's own species don't crowd the precursor's, though in DFT's layers they do. Many windows rest on that, so a note gives rev-vdW-DF2's value with shared crowding where it differs. Each cycle has its own list of steps, whose choice can change a carbon-bearing precursor's growth hundreds of times, and decide whether there is any. A full layer can jam, since a step's products need their whole size in it, which can give a false lack of growth. Growth can be very sensitive to those sizes: making one residue 7% smaller cut one cycle's a hundredfold, and giving fragments that differ only in H their own sizes, in place of one, moved some onsets by over 200 K, in several functionals alike. Growth counts as the film's where it's near its composition, the precursor doesn't go on depositing with its residues, and no one foreign solid stays favoured, with over one atom a nm² of its foreign elements on the face, through all the doses (in unlimited growth, the precursor's) of the last cycle, or of most of the last ones where they swing. One usually is after some dose, so a real film may be impure. Growth doesn't count as self-limited where a longer dose of the precursor, or of a co-reactant with Al or Zn, was found to raise the deposit steeply, to several layers. All four functionals put every checked deposition from a halide, a carbonyl or RuO4 too far uphill, by about half of its enthalpy's mean size, so a lack of growth, or etching, may be false even where they agree. This model missed our pass mark against published processes (70% of each outcome right, and temperatures within 50 K, better than guessing their median and 75% in order). So did an earlier version, whose cases guided its changes. It ran at its own doses, on flat faces, and is fitted to no case, but wasn't built blind to any. Growth counted, self-limited or not, at any temperature that the paper tried, unless one foreign solid stayed favoured. The figures are rev-vdW-DF2's. Its new cases are too few for a pass. Of 6 processes that grew the metal, it grew it in 3, but all of those are just old cases with one more dose. In 6 that grew an oxide or a nitride, it grew no metal, but nothing else either. For 7 precursors, its temperatures of decomposition were a mean 219 K from the published ones (42% of the absolute temperature; +162 K with its sign), or 120 K (23%; +40 K) if their carbon can become graphite, against 85 K for guessing their median. Many of the published ones are only upper bounds, and one is disputed. On the old cases, which are no test of the changes, it grew the metal in 19 of the 24 that did (RPBE in 4, and rev-vdW-DF2 in 2 if every adsorbate crowds every other), and wrongly in 3 of the 11 that didn't. It was off by 78 K (16%; +58 K) in 18 lowest reported temperatures of growth, against 47 K for guessing, and by 267 K (50%; +255 K) in 8 of decomposition, or 126 K (24%; +37 K) with graphite, against 86 K. Temperatures outside 50 to 650 °C count as those ends, and without graphite 9 of the 15 precursors didn't decompose below 650 °C. Most of the processes that grew the metal burn the ligands of Ru, Rh or Ir, and none confirms the model's growth from a chloride, or of a silicide or an aluminide. The model also missed our pass mark on published processes for Co, Cu, Ni, Pt, W and four nitrides, with no silicide or aluminide among them. They were listed beforehand, but the model was then changed after runs on closely related cycles, and a few weren't calculated. In rev-vdW-DF2 it grew the metal in 13 of 15 that did (7 if every adsorbate crowds every other, and 4 in RPBE), though two of those were only a Cu precursor's own decomposition. The count stayed at 13 until more of nitrogen's steps were added, which made it 14, but that came after these results had been seen, so the gain is no test. It grew the metal in just 2 of 12 more that had been set aside as poorer tests. It grew a conducting nitride in 2 of 10 that did, and only from 450 °C. Of 28 that gave an oxide, another nitride or nothing, it wrongly grew the conductor in 11 (4 with that crowding), and nothing in 14. With O₂ or O₃ as the only co-reactant, all 12 processes of Co, Cu, Ni and W really gave oxides, but it gave the metal in 7. It was off by a mean 122 K (23% of the absolute temperature; +89 K with its sign) in 11 lowest reported temperatures of growth, most of all on the nitrides, against 79 K for guessing their median. In 11 temperatures of decomposition, many only bounds and none on Cu or Ni, it was off by 264 K (51%; +264 K), or 135 K (26%; +84 K) with graphite, against 66 K. Those figures count as 650 °C the 2 that didn't grow below that, and the 7 that didn't decompose (1 with graphite)."], "members": [{"member": "Ru(0001)", "note": "No temperature can be given in RPBE. The precursor's carbon has no sink in the model's main runs, so any that stays shuts the face, and limits the growth by assumption. A lack of deposition by the precursor alone, or a window's upper end, is therefore no sign that it's stable. In the other limit, if its carbon can also become graphite with no barrier, which may be too easy, the precursor alone first goes on depositing at 200 °C in rev-vdW-DF2. Only bare C atoms and chains become graphite, so any other fragments can jam the face, and delay that by over 100 K.", "rev-vdW-DF2": 473.0, "r²SCAN+rVV10": 498.0, "optB88-vdW": 473.0}, {"member": "Ru(10-11)", "note": "No temperature can be given in RPBE. With shared crowding, 448 K. The precursor's carbon has no sink in the model's main runs, so any that stays shuts the face, and limits the growth by assumption. A lack of deposition by the precursor alone, or a window's upper end, is therefore no sign that it's stable. In the other limit, if its carbon can also become graphite with no barrier, which may be too easy, the precursor alone first goes on depositing at 125 °C in rev-vdW-DF2. Only bare C atoms and chains become graphite, so any other fragments can jam the face, and delay that by over 100 K.", "rev-vdW-DF2": 398.0, "r²SCAN+rVV10": 423.0, "optB88-vdW": 423.0}, {"member": "Ru(10-15)", "note": "In the model all sites are alike, and each fragment and top has the best place that was found, so on this face every site can act as the step's edge, and the terraces have no paths of their own. As the precursor lands, a ligand already lets go of much of its hold on the metal, so its binding includes that, and its first barriers aren't those of the whole molecule. Whether a search finds such a form is partly chance, and can make similar precursors' binding differ by over 2 eV. The precursor's carbon has no sink in the model's main runs, so any that stays shuts the face, and limits the growth by assumption. A lack of deposition by the precursor alone, or a window's upper end, is therefore no sign that it's stable. In the other limit, if its carbon can also become graphite with no barrier, which may be too easy, the precursor alone first goes on depositing at 175 °C in rev-vdW-DF2. Only bare C atoms and chains become graphite, so any other fragments can jam the face, and delay that by over 100 K.", "rev-vdW-DF2": 448.0, "r²SCAN+rVV10": 498.0, "optB88-vdW": 473.0, "RPBE": 473.0}], "agreement": {"margin": 25.0, "all methods but RPBE": {"on_each_member's_sign": {"agree": 3, "disagree": 0}, "on_each_pair's_order": {"agree": 2, "disagree": 0, "too_close_to_tell": 1}}, "all methods": {"on_each_member's_sign": {"agree": 3, "disagree": 0}, "on_each_pair's_order": {"agree": 2, "disagree": 0, "too_close_to_tell": 1}}, "r²SCAN+rVV10 against rev-vdW-DF2": {"on_each_member's_sign": {"agree": 3, "disagree": 0}, "on_each_pair's_order": {"agree": 2, "disagree": 0, "too_close_to_tell": 1}, "mean_difference": 33.3, "mean_absolute_difference_as_percent_of_the_mean_size": 7.6, "mean_absolute_difference_in_changes_between_members_as_percent_of_their_mean_size": 33.3}, "optB88-vdW against rev-vdW-DF2": {"on_each_member's_sign": {"agree": 3, "disagree": 0}, "on_each_pair's_order": {"agree": 2, "disagree": 0, "too_close_to_tell": 1}, "mean_difference": 16.7, "mean_absolute_difference_as_percent_of_the_mean_size": 3.8, "mean_absolute_difference_in_changes_between_members_as_percent_of_their_mean_size": 33.3}}}, {"quantity": "the width of the film's window of self-limited growth up to 400 °C, in K (25 for each temperature in it)", "methods_and_checks": ["Our own mean-field simulations of thermal ALD on one face of the film, every 25 °C from 50 to 650 °C, with rate constants from plane-wave DFT: rev-vdW-DF2's structures and vibrations, and each functional's single points. Doses are 10 Pa of the precursor for 2 s and 100 Pa of each co-reactant for 10 s. optB88-vdW is close kin to rev-vdW-DF2, and RPBE has no dispersion, which can give a molecule a false barrier to landing. The model has only the film's own surface and buries free carbon only where a quantity says so, so it can miss the decomposition that ends a real window. It assumes that by-products never return, so that an uphill cycle can run, that a dose of Si or B limits itself, and that just one layer of a compound film can react in a cycle, and mixes freely. It also assumes that H and a co-reactant's own species don't crowd the precursor's, though in DFT's layers they do. Many windows rest on that, so a note gives rev-vdW-DF2's value with shared crowding where it differs. Each cycle has its own list of steps, whose choice can change a carbon-bearing precursor's growth hundreds of times, and decide whether there is any. A full layer can jam, since a step's products need their whole size in it, which can give a false lack of growth. Growth can be very sensitive to those sizes: making one residue 7% smaller cut one cycle's a hundredfold, and giving fragments that differ only in H their own sizes, in place of one, moved some onsets by over 200 K, in several functionals alike. Growth counts as the film's where it's near its composition, the precursor doesn't go on depositing with its residues, and no one foreign solid stays favoured, with over one atom a nm² of its foreign elements on the face, through all the doses (in unlimited growth, the precursor's) of the last cycle, or of most of the last ones where they swing. One usually is after some dose, so a real film may be impure. Growth doesn't count as self-limited where a longer dose of the precursor, or of a co-reactant with Al or Zn, was found to raise the deposit steeply, to several layers. All four functionals put every checked deposition from a halide, a carbonyl or RuO4 too far uphill, by about half of its enthalpy's mean size, so a lack of growth, or etching, may be false even where they agree. This model missed our pass mark against published processes (70% of each outcome right, and temperatures within 50 K, better than guessing their median and 75% in order). So did an earlier version, whose cases guided its changes. It ran at its own doses, on flat faces, and is fitted to no case, but wasn't built blind to any. Growth counted, self-limited or not, at any temperature that the paper tried, unless one foreign solid stayed favoured. The figures are rev-vdW-DF2's. Its new cases are too few for a pass. Of 6 processes that grew the metal, it grew it in 3, but all of those are just old cases with one more dose. In 6 that grew an oxide or a nitride, it grew no metal, but nothing else either. For 7 precursors, its temperatures of decomposition were a mean 219 K from the published ones (42% of the absolute temperature; +162 K with its sign), or 120 K (23%; +40 K) if their carbon can become graphite, against 85 K for guessing their median. Many of the published ones are only upper bounds, and one is disputed. On the old cases, which are no test of the changes, it grew the metal in 19 of the 24 that did (RPBE in 4, and rev-vdW-DF2 in 2 if every adsorbate crowds every other), and wrongly in 3 of the 11 that didn't. It was off by 78 K (16%; +58 K) in 18 lowest reported temperatures of growth, against 47 K for guessing, and by 267 K (50%; +255 K) in 8 of decomposition, or 126 K (24%; +37 K) with graphite, against 86 K. Temperatures outside 50 to 650 °C count as those ends, and without graphite 9 of the 15 precursors didn't decompose below 650 °C. Most of the processes that grew the metal burn the ligands of Ru, Rh or Ir, and none confirms the model's growth from a chloride, or of a silicide or an aluminide. The model also missed our pass mark on published processes for Co, Cu, Ni, Pt, W and four nitrides, with no silicide or aluminide among them. They were listed beforehand, but the model was then changed after runs on closely related cycles, and a few weren't calculated. In rev-vdW-DF2 it grew the metal in 13 of 15 that did (7 if every adsorbate crowds every other, and 4 in RPBE), though two of those were only a Cu precursor's own decomposition. The count stayed at 13 until more of nitrogen's steps were added, which made it 14, but that came after these results had been seen, so the gain is no test. It grew the metal in just 2 of 12 more that had been set aside as poorer tests. It grew a conducting nitride in 2 of 10 that did, and only from 450 °C. Of 28 that gave an oxide, another nitride or nothing, it wrongly grew the conductor in 11 (4 with that crowding), and nothing in 14. With O₂ or O₃ as the only co-reactant, all 12 processes of Co, Cu, Ni and W really gave oxides, but it gave the metal in 7. It was off by a mean 122 K (23% of the absolute temperature; +89 K with its sign) in 11 lowest reported temperatures of growth, most of all on the nitrides, against 79 K for guessing their median. In 11 temperatures of decomposition, many only bounds and none on Cu or Ni, it was off by 264 K (51%; +264 K), or 135 K (26%; +84 K) with graphite, against 66 K. Those figures count as 650 °C the 2 that didn't grow below that, and the 7 that didn't decompose (1 with graphite)."], "members": [{"member": "Ru(0001)", "note": "With shared crowding, 0 K. The precursor's own deposition leaves 0 K of rev-vdW-DF2's window if its carbon can also become graphite with no barrier. At 350 °C rev-vdW-DF2 favours solid C after Ru(dmpd)2, by 0.81 eV an atom; and RuO2 after O3, by 0.77 eV an atom. The model keeps such atoms on top, for another dose to remove, so a real film may be less pure, or that solid. The precursor's carbon has no sink in the model's main runs, so any that stays shuts the face, and limits the growth by assumption. A lack of deposition by the precursor alone, or a window's upper end, is therefore no sign that it's stable. In the other limit, if its carbon can also become graphite with no barrier, which may be too easy, the precursor alone first goes on depositing at 200 °C in rev-vdW-DF2. Only bare C atoms and chains become graphite, so any other fragments can jam the face, and delay that by over 100 K. Up to 400 °C the film is etched as RuO4 in only some functionals (350 to 400 °C in RPBE), so that may be their error.", "rev-vdW-DF2": 150.0, "r²SCAN+rVV10": 100.0, "optB88-vdW": 125.0, "RPBE": 0.0}, {"member": "Ru(10-11)", "note": "With shared crowding, 0 K. The precursor's own deposition leaves 0 K of rev-vdW-DF2's window if its carbon can also become graphite with no barrier. At 300 °C rev-vdW-DF2 favours solid C after Ru(dmpd)2, by 0.62 eV an atom; and RuO2 after O3, by 0.71 eV an atom. The model keeps such atoms on top, for another dose to remove, so a real film may be less pure, or that solid. The precursor's carbon has no sink in the model's main runs, so any that stays shuts the face, and limits the growth by assumption. A lack of deposition by the precursor alone, or a window's upper end, is therefore no sign that it's stable. In the other limit, if its carbon can also become graphite with no barrier, which may be too easy, the precursor alone first goes on depositing at 125 °C in rev-vdW-DF2. Only bare C atoms and chains become graphite, so any other fragments can jam the face, and delay that by over 100 K. RuO3 leaves as fast as its vapour pressure in the model allows at 650 °C in r²SCAN+rVV10. That rate is an upper bound, and the pressure can be several powers of ten off, so any etching, onset or end of growth there is unsure. Up to 400 °C the film is etched as RuO4 in only some functionals (325 to 400 °C in RPBE), so that may be their error. Near or below the simulated amounts of O*, DFT's layers rebuild the face or react, so their saturation is unsure, and a real face may go on reacting.", "rev-vdW-DF2": 250.0, "r²SCAN+rVV10": 200.0, "optB88-vdW": 250.0, "RPBE": 0.0}, {"member": "Ru(10-15)", "note": "With shared crowding, 0 K. The precursor's own deposition leaves 0 K of rev-vdW-DF2's window if its carbon can also become graphite with no barrier. At 300 °C rev-vdW-DF2 favours solid C after Ru(dmpd)2, by 0.64 eV an atom; and RuO2 after O3, by 0.68 eV an atom. The model keeps such atoms on top, for another dose to remove, so a real film may be less pure, or that solid. In the model all sites are alike, and each fragment and top has the best place that was found, so on this face every site can act as the step's edge, and the terraces have no paths of their own. As the precursor lands, a ligand already lets go of much of its hold on the metal, so its binding includes that, and its first barriers aren't those of the whole molecule. Whether a search finds such a form is partly chance, and can make similar precursors' binding differ by over 2 eV. The precursor's carbon has no sink in the model's main runs, so any that stays shuts the face, and limits the growth by assumption. A lack of deposition by the precursor alone, or a window's upper end, is therefore no sign that it's stable. In the other limit, if its carbon can also become graphite with no barrier, which may be too easy, the precursor alone first goes on depositing at 175 °C in rev-vdW-DF2. Only bare C atoms and chains become graphite, so any other fragments can jam the face, and delay that by over 100 K. RuO2 or RuO3 leaves as fast as its vapour pressure in the model allows at 550 to 650 °C in rev-vdW-DF2; 600 to 650 °C in r²SCAN+rVV10; 525 to 650 °C in optB88-vdW; 400 to 600 °C in RPBE. That rate is an upper bound, and the pressure can be several powers of ten off, so any etching, onset or end of growth there is unsure. Up to 400 °C the film is etched as RuO4 in only some functionals (275 to 400 °C in RPBE), so that may be their error. Near or below the simulated amounts of O*, DFT's layers rebuild the face or react, so their saturation is unsure, and a real face may go on reacting.", "rev-vdW-DF2": 250.0, "r²SCAN+rVV10": 225.0, "optB88-vdW": 175.0, "RPBE": 100.0}], "agreement": {"margin": 25.0, "all methods but RPBE": {"on_each_member's_sign": {"agree": 3, "disagree": 0}, "on_each_pair's_order": {"agree": 2, "disagree": 0, "too_close_to_tell": 1}}, "all methods": {"on_each_member's_sign": {"agree": 1, "disagree": 0, "too_close_to_tell": 2}, "on_each_pair's_order": {"agree": 1, "disagree": 1, "too_close_to_tell": 1}}, "r²SCAN+rVV10 against rev-vdW-DF2": {"on_each_member's_sign": {"agree": 3, "disagree": 0}, "on_each_pair's_order": {"agree": 2, "disagree": 0, "too_close_to_tell": 1}, "mean_difference": -41.7, "mean_absolute_difference_as_percent_of_the_mean_size": 19.2, "mean_absolute_difference_in_changes_between_members_as_percent_of_their_mean_size": 25.0}, "optB88-vdW against rev-vdW-DF2": {"on_each_member's_sign": {"agree": 3, "disagree": 0}, "on_each_pair's_order": {"agree": 2, "disagree": 0, "too_close_to_tell": 1}, "mean_difference": -33.3, "mean_absolute_difference_as_percent_of_the_mean_size": 15.4, "mean_absolute_difference_in_changes_between_members_as_percent_of_their_mean_size": 75.0}, "RPBE against rev-vdW-DF2": {"on_each_member's_sign": {"agree": 1, "disagree": 0, "too_close_to_tell": 2}, "on_each_pair's_order": {"agree": 1, "disagree": 0, "too_close_to_tell": 2}, "mean_difference": -183.0, "mean_absolute_difference_as_percent_of_the_mean_size": 84.6, "mean_absolute_difference_in_changes_between_members_as_percent_of_their_mean_size": 100.0}}}]}